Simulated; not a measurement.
{"material": "I4/mmm XeF₂(101) on Ibam Ba₂ZnAs₂(110)", "family": "junctions of semiconductors and insulators", "design": {"substrate": "Ba2ZnAs2", "film": "XeF2", "fit": 1}, "method": "Our DFT code. r²SCAN+rVV10 with PAW at 480 eV and a dipole correction, on two stoichiometric slabs that meet at one interface, in vacuum. A metal's slab is about 12 Å thick, and another's about 18 to 22 Å, or less in the densest crystals. The learned potential PET-MAD, with D3, thins the strained film, relaxes each slab's far face, and searches the placings of a few stored endings. It moves a magnetic metal, and some other magnets, only as a whole, and those thin as a usual metal does. For up to three pairs of endings, DFT then relaxes up to 6 Å on each side of the interface, with the rest of the film rigid, and the same atoms of each slab alone. The values are those of the pair with the highest work of separation less the cost of its two cuts, which is the potential's less what the bare slabs gain in DFT. Band edges are the unstrained bulk crystals' in HSE06, plus spin–orbit shifts from r²SCAN in VASP where an element is as heavy as Cu (in a magnet, only with Se, Br, Te or I). They are lined up by the atoms' potentials in each slab's middle, and followed to the interface along any field there. Where a metal's carriers enter r²SCAN's own bands, they are read just behind the relaxed atoms. The crystals were relaxed once beforehand in VASP's r²SCAN+rVV10, and PET-MAD ranked their faces.", "check_against_measurements": {"summary": "The valence offsets were compared with published measurements on 103 pairs, whatever face was measured, and the conduction offsets on 40, many of them derived from measured gaps. They were 0.91 and 0.93 eV off (root mean square). Half of the valence offsets were within 0.38 eV, but 19 missed by over 1 eV, and the worst by 3.9 eV. Sorted afterwards, those with a face that is said to be made neutral by a partly filled plane, or with a warning of a field, did no better than predicting no change, and those with a gap of over 6 eV were about 1.2 eV off. The work and the dipole are unchecked. About a fifth of the library was added after this comparison: most of its magnets, ordered alloys and semimetals, every crystal of over 24 atoms, and those with Pr, Nd or a noble gas.", "properties": {"valence offset": {"bar": "missed, with a mean error in a change of 0.92 eV, against a bar of 0.35 and 1.76 for predicting no change", "least_change_taken_as_resolved": "0.95 eV"}, "conduction offset": {"bar": "missed, with a mean error in a change of 0.70 eV, against a bar of 0.35 and 1.42 for predicting no change", "least_change_taken_as_resolved": "0.95 eV"}}}, "known_limit": "Our DFT code often warns that a k-mesh, which is shifted off Γ, lacks the crystal's symmetry. For 107 bulk crystals with that warning, the HSE06 gaps were within 0.1 eV of VASP's. Its effect on the slabs is untested.", "no_result": "In the learned potential PET-MAD the two crystals' atoms mix at once, so the search found no abrupt interface.", "run_times": ["HSE06 band edges of a bulk crystal in our DFT code, 2 runs (3 to 10 atoms): 7 to 13 s each on 16 vCPUs (AMD EPYC).", "r²SCAN+rVV10 potentials and edges of a bulk crystal in our DFT code, 2 runs (3 to 10 atoms): 5 to 11 s each on 16 vCPUs (AMD EPYC)."]}